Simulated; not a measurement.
{"series": "Nb clusters on bare cubic TaN(100), distorted", "what_changes": "the number of atoms", "about": "These values are gathered from the members' own records, and the series may have further members that aren't given here. A pair of members is compared in the methods that have both. The methods disagree on it if two put it in opposite orders, each by more than any stated margin, and it's otherwise too close to tell if one is within that margin. Signs are counted likewise. A percentage is null where the mean size is within the margin. Agreement between methods doesn't show that they're right.", "quantities": [{"quantity": "binding of the last atom, against a lone adatom, in eV", "methods_and_checks": ["Slab DFT in our DFT code, on the lowest flat and heaped clusters that a search with learned potentials and DFT found. Each semilocal method relaxed those, and any hybrid's or VASP's values are single points. A positive binding is a gain. One that breaks or much stretches a bond of the slab counts as reacted, and is used only where no other was found, or where most clusters react. A cluster is heaped if an atom sits on top of others, or stands over 1.2 Å above one and clearly further from the slab, so an upright one counts. Any other is called flat, and can be tilted, puckered or even three-dimensional. Either may be a saddle. This method missed our own marks against measurements. In r²SCAN+rVV10, dimers' binding on metals had a median error of 47% (0.09 eV; always guessing the measured median gives 34%), too strong in 6 of 14, with the right sign in 10 of 11 changes over 0.1 eV. Lone atoms' binding, nearly all on metals, had a median error of 26% (0.53 eV; always guessing the measured median gives 15%), too strong in 21 of 26, with the right sign in 48 of 62 changes over 0.1 eV. Whether the flat cluster of six is the lower gave the observed wetting in 50 of 59 pairs, and wrongly said 'wets' in 9 and 'does not wet' in 0, while guessing that metals alone are wetted gets 50. No nitride, silica or passivated face was among these. The search can miss a form's lowest cluster, and the slab, its mesh or a sheet's cell can be too small. A search of twice the effort from another seed, on 25 random pairs whose surface mostly stays intact, ended over 0.1 eV lower for 8 of 129 structures and as much higher for 1 (by at most 1.2 eV, or 11% of that one's binding against free atoms). It found 6 forms that the first hadn't, and missed 3. With a denser mesh (and a metal one layer thicker) or a wider sheet, the binding per atom of 12 clusters of four against free atoms moved by at most 0.09 eV (2%). Heaped less flat moved by at most 0.11 eV (10% of its mean size), but for one case whose new search missed the lowest heap, by 2.0 eV."], "members": [{"member": "2 atoms", "note": "Its own record lists doubts.", "PBEsol": 2.0, "r²SCAN+rVV10": 1.77, "RPBE": 1.79}, {"member": "3 atoms", "note": "Its own record lists doubts.", "PBEsol": 1.64, "r²SCAN+rVV10": 1.54, "RPBE": 1.51}, {"member": "4 atoms", "note": "A reacted structure lies 0.3 eV lower in PBEsol. Its own record lists doubts.", "PBEsol": 2.78, "r²SCAN+rVV10": 2.79, "RPBE": 2.63}, {"member": "5 atoms", "note": "A reacted structure lies 0.5 eV lower in PBEsol. Its own record lists doubts.", "PBEsol": 1.47, "r²SCAN+rVV10": 1.49, "RPBE": 1.4}, {"member": "6 atoms", "note": "A reacted structure lies 0.5 eV lower in PBEsol. Its own record lists doubts.", "PBEsol": 2.61, "r²SCAN+rVV10": 2.66, "RPBE": 2.48}], "agreement": {"margin": 0.05, "all methods": {"on_each_member's_sign": {"agree": 5, "disagree": 0}, "on_each_pair's_order": {"agree": 9, "disagree": 0, "too_close_to_tell": 1}}, "r²SCAN+rVV10 against PBEsol": {"on_each_member's_sign": {"agree": 5, "disagree": 0}, "on_each_pair's_order": {"agree": 9, "disagree": 0, "too_close_to_tell": 1}, "mean_difference": -0.05, "mean_absolute_difference_as_percent_of_the_mean_size": 3.9, "mean_absolute_difference_in_changes_between_members_as_percent_of_their_mean_size": 18.9}, "RPBE against PBEsol": {"on_each_member's_sign": {"agree": 5, "disagree": 0}, "on_each_pair's_order": {"agree": 10, "disagree": 0}, "mean_difference": -0.138, "mean_absolute_difference_as_percent_of_the_mean_size": 6.6, "mean_absolute_difference_in_changes_between_members_as_percent_of_their_mean_size": 8.4}}}, {"quantity": "energy per atom over the bulk metal, in eV", "methods_and_checks": ["Slab DFT in our DFT code, on the lowest flat and heaped clusters that a search with learned potentials and DFT found. Each semilocal method relaxed those, and any hybrid's or VASP's values are single points. A positive binding is a gain. One that breaks or much stretches a bond of the slab counts as reacted, and is used only where no other was found, or where most clusters react. A cluster is heaped if an atom sits on top of others, or stands over 1.2 Å above one and clearly further from the slab, so an upright one counts. Any other is called flat, and can be tilted, puckered or even three-dimensional. Either may be a saddle. This method missed our own marks against measurements. In r²SCAN+rVV10, dimers' binding on metals had a median error of 47% (0.09 eV; always guessing the measured median gives 34%), too strong in 6 of 14, with the right sign in 10 of 11 changes over 0.1 eV. Lone atoms' binding, nearly all on metals, had a median error of 26% (0.53 eV; always guessing the measured median gives 15%), too strong in 21 of 26, with the right sign in 48 of 62 changes over 0.1 eV. Whether the flat cluster of six is the lower gave the observed wetting in 50 of 59 pairs, and wrongly said 'wets' in 9 and 'does not wet' in 0, while guessing that metals alone are wetted gets 50. No nitride, silica or passivated face was among these. The search can miss a form's lowest cluster, and the slab, its mesh or a sheet's cell can be too small. A search of twice the effort from another seed, on 25 random pairs whose surface mostly stays intact, ended over 0.1 eV lower for 8 of 129 structures and as much higher for 1 (by at most 1.2 eV, or 11% of that one's binding against free atoms). It found 6 forms that the first hadn't, and missed 3. With a denser mesh (and a metal one layer thicker) or a wider sheet, the binding per atom of 12 clusters of four against free atoms moved by at most 0.09 eV (2%). Heaped less flat moved by at most 0.11 eV (10% of its mean size), but for one case whose new search missed the lowest heap, by 2.0 eV."], "members": [{"member": "2 atoms", "note": "Its own record lists doubts.", "PBEsol": 1.72, "r²SCAN+rVV10": 1.76, "RPBE": 1.76}, {"member": "3 atoms", "note": "Its own record lists doubts.", "PBEsol": 1.51, "r²SCAN+rVV10": 1.54, "RPBE": 1.56}, {"member": "4 atoms", "note": "A reacted structure lies 0.3 eV lower in PBEsol. Its own record lists doubts.", "PBEsol": 1.12, "r²SCAN+rVV10": 1.12, "RPBE": 1.17}, {"member": "5 atoms", "note": "A reacted structure lies 0.5 eV lower in PBEsol. Its own record lists doubts.", "PBEsol": 1.14, "r²SCAN+rVV10": 1.13, "RPBE": 1.19}, {"member": "6 atoms", "note": "A reacted structure lies 0.5 eV lower in PBEsol. Its own record lists doubts.", "PBEsol": 0.97, "r²SCAN+rVV10": 0.94, "RPBE": 1.02}], "agreement": {"margin": 0.04, "all methods": {"on_each_member's_sign": {"agree": 5, "disagree": 0}, "on_each_pair's_order": {"agree": 9, "disagree": 0, "too_close_to_tell": 1}}, "r²SCAN+rVV10 against PBEsol": {"on_each_member's_sign": {"agree": 5, "disagree": 0}, "on_each_pair's_order": {"agree": 9, "disagree": 0, "too_close_to_tell": 1}, "mean_difference": 0.006, "mean_absolute_difference_as_percent_of_the_mean_size": 1.7, "mean_absolute_difference_in_changes_between_members_as_percent_of_their_mean_size": 9.5}, "RPBE against PBEsol": {"on_each_member's_sign": {"agree": 5, "disagree": 0}, "on_each_pair's_order": {"agree": 9, "disagree": 0, "too_close_to_tell": 1}, "mean_difference": 0.048, "mean_absolute_difference_as_percent_of_the_mean_size": 3.7, "mean_absolute_difference_in_changes_between_members_as_percent_of_their_mean_size": 1.1}}}, {"quantity": "heaped less flat, for the whole cluster (positive if flat is lower), in eV", "methods_and_checks": ["Slab DFT in our DFT code, on the lowest flat and heaped clusters that a search with learned potentials and DFT found. Each semilocal method relaxed those, and any hybrid's or VASP's values are single points. A positive binding is a gain. One that breaks or much stretches a bond of the slab counts as reacted, and is used only where no other was found, or where most clusters react. A cluster is heaped if an atom sits on top of others, or stands over 1.2 Å above one and clearly further from the slab, so an upright one counts. Any other is called flat, and can be tilted, puckered or even three-dimensional. Either may be a saddle. This method missed our own marks against measurements. In r²SCAN+rVV10, dimers' binding on metals had a median error of 47% (0.09 eV; always guessing the measured median gives 34%), too strong in 6 of 14, with the right sign in 10 of 11 changes over 0.1 eV. Lone atoms' binding, nearly all on metals, had a median error of 26% (0.53 eV; always guessing the measured median gives 15%), too strong in 21 of 26, with the right sign in 48 of 62 changes over 0.1 eV. Whether the flat cluster of six is the lower gave the observed wetting in 50 of 59 pairs, and wrongly said 'wets' in 9 and 'does not wet' in 0, while guessing that metals alone are wetted gets 50. No nitride, silica or passivated face was among these. The search can miss a form's lowest cluster, and the slab, its mesh or a sheet's cell can be too small. A search of twice the effort from another seed, on 25 random pairs whose surface mostly stays intact, ended over 0.1 eV lower for 8 of 129 structures and as much higher for 1 (by at most 1.2 eV, or 11% of that one's binding against free atoms). It found 6 forms that the first hadn't, and missed 3. With a denser mesh (and a metal one layer thicker) or a wider sheet, the binding per atom of 12 clusters of four against free atoms moved by at most 0.09 eV (2%). Heaped less flat moved by at most 0.11 eV (10% of its mean size), but for one case whose new search missed the lowest heap, by 2.0 eV."], "members": [{"member": "4 atoms", "note": "A reacted structure lies 0.3 eV lower in PBEsol. Its own record lists doubts.", "PBEsol": 3.09, "r²SCAN+rVV10": 2.75, "RPBE": 2.38}, {"member": "5 atoms", "note": "A reacted structure lies 0.5 eV lower in PBEsol. Its own record lists doubts.", "PBEsol": 0.43, "r²SCAN+rVV10": 0.44, "RPBE": 0.2}, {"member": "6 atoms", "note": "A reacted structure lies 0.5 eV lower in PBEsol. Its own record lists doubts.", "PBEsol": 1.41, "r²SCAN+rVV10": 1.47, "RPBE": 1.16}], "agreement": {"margin": 0.05, "all methods": {"on_each_member's_sign": {"agree": 3, "disagree": 0}, "on_each_pair's_order": {"agree": 3, "disagree": 0}}, "r²SCAN+rVV10 against PBEsol": {"on_each_member's_sign": {"agree": 3, "disagree": 0}, "on_each_pair's_order": {"agree": 3, "disagree": 0}, "mean_difference": -0.09, "mean_absolute_difference_as_percent_of_the_mean_size": 8.3, "mean_absolute_difference_in_changes_between_members_as_percent_of_their_mean_size": 15.0}, "RPBE against PBEsol": {"on_each_member's_sign": {"agree": 3, "disagree": 0}, "on_each_pair's_order": {"agree": 3, "disagree": 0}, "mean_difference": -0.397, "mean_absolute_difference_as_percent_of_the_mean_size": 24.1, "mean_absolute_difference_in_changes_between_members_as_percent_of_their_mean_size": 18.0}}}]}